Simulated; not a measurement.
{"series": "Adsorption of the chlorosilanes on hydroxylated bixbyite In₂O₃(111), with 3.4 bridging OH per nm²", "what_changes": "the number of Cl", "about": "These values are gathered from the members' own records, and the series may have further members that aren't given here. A pair of members is compared in the methods that have both. The methods disagree on it if two put it in opposite orders, each by more than any stated margin, and it's otherwise too close to tell if one is within that margin. Signs are counted likewise. A percentage is null where the mean size is within the margin. Agreement between methods doesn't show that they're right.", "quantities": [{"quantity": "adsorption energy, in eV", "methods_and_checks": ["Plane-wave PAW DFT, with one adsorbate in a periodic slab's cell. A learned potential proposed the poses, r²SCAN+rVV10 relaxed the best, and the other functionals took its lowest structure, which they relaxed again on metals and left as it was elsewhere, so another form may be lower in them. Each value is for the lowest structure found in which the adsorbate stays whole, counted from the clean slab and the free adsorbate, and is negative for binding. A member that reacted in every start, or in effect in its lowest structure, is missing. Reactions weren't searched for and no barrier was calculated, so a member with no remark on a lower product may be only metastable too. Members can also differ in their cell, as each one's coverage shows, and unlike surfaces in their slab's thickness and in how fully they're ended."], "members": [{"member": "SiH2Cl2", "note": "0.6 per nm²; Si bonded to the surface's O at 1.64 Å, hydrogen-bonded, with 1 In–O bond of the slab opened; its class is unchecked against measurements; its own record has a doubt", "r²SCAN+rVV10": -1.71, "rev-vdW-DF2": -1.39, "RPBE-D3": -1.28, "HSE06-D3": -1.87, "ωB97M-V": -1.72}, {"member": "SiHCl3", "note": "0.6 per nm²; Si bonded to the surface's O at 1.68 Å; its class is unchecked against measurements; its own record has a doubt", "r²SCAN+rVV10": -1.49, "rev-vdW-DF2": -1.14, "RPBE-D3": -1.0, "HSE06-D3": -1.66, "ωB97M-V": -1.53}, {"member": "SiCl4", "note": "0.6 per nm²; Si bonded to the surface's O at 1.62 Å, hydrogen-bonded, with 1 Si–Cl bond much stretched, with 1 In–O bond of the slab opened; the search also met a lower product of a reaction, at -2.89 eV in r²SCAN+rVV10; its class is unchecked against measurements; its own record has a doubt", "r²SCAN+rVV10": -1.51, "rev-vdW-DF2": -1.19, "RPBE-D3": -1.05, "HSE06-D3": -1.73, "ωB97M-V": -1.55}], "agreement": {"margin": 0.05, "all methods": {"on_each_member's_sign": {"agree": 3, "disagree": 0}, "on_each_pair's_order": {"agree": 2, "disagree": 0, "too_close_to_tell": 1}}, "rev-vdW-DF2 against r²SCAN+rVV10": {"on_each_member's_sign": {"agree": 3, "disagree": 0}, "on_each_pair's_order": {"agree": 2, "disagree": 0, "too_close_to_tell": 1}, "mean_difference": 0.33, "mean_absolute_difference_as_percent_of_the_mean_size": 21.0, "mean_absolute_difference_in_changes_between_members_as_percent_of_their_mean_size": 13.6}, "RPBE-D3 against r²SCAN+rVV10": {"on_each_member's_sign": {"agree": 3, "disagree": 0}, "on_each_pair's_order": {"agree": 2, "disagree": 0, "too_close_to_tell": 1}, "mean_difference": 0.46, "mean_absolute_difference_as_percent_of_the_mean_size": 29.3, "mean_absolute_difference_in_changes_between_members_as_percent_of_their_mean_size": 27.3}, "HSE06-D3 against r²SCAN+rVV10": {"on_each_member's_sign": {"agree": 3, "disagree": 0}, "on_each_pair's_order": {"agree": 2, "disagree": 0, "too_close_to_tell": 1}, "mean_difference": -0.183, "mean_absolute_difference_as_percent_of_the_mean_size": 11.7, "mean_absolute_difference_in_changes_between_members_as_percent_of_their_mean_size": 27.3}, "ωB97M-V against r²SCAN+rVV10": {"on_each_member's_sign": {"agree": 3, "disagree": 0}, "on_each_pair's_order": {"agree": 2, "disagree": 0, "too_close_to_tell": 1}, "mean_difference": -0.03, "mean_absolute_difference_as_percent_of_the_mean_size": 1.9, "mean_absolute_difference_in_changes_between_members_as_percent_of_their_mean_size": 13.6}}}]}